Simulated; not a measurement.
{"material": "amorphous Si₅₉Y₂₉Sc₁₂ oxide", "family": "silicate, aluminate and oxynitride glasses", "design": {"Al": 0, "Mg": 0, "Sr": 0, "La": 0, "Y": 29, "Sc": 12, "Ta": 0, "Ti": 0, "nitrogen": 0}, "nominal_atomic_percent": {"Si": 21.11, "Y": 10.38, "Sc": 4.29, "O": 64.22}, "method": "One small cell of this glass, which a learned potential quenched from the melt. r²SCAN in the DFT code relaxed the atoms without spin, in a cell whose volume the potential had set, and HSE06 was run on the result. A gap lies between a cell's highest filled and lowest empty levels at Γ, so tail and defect states count. The formation energy is from the elements' crystals and O₂ and N₂ molecules, with no correction. The quench is many orders of magnitude faster than any real melt's, and the glass has no hydrogen or pores, so a deposited film may be denser or lighter. This composition may crystallise or unmix when it is really melted.", "check_against_measurements": "None of these values has been checked against measurements.", "atoms_in_the_cell": {"O": 52, "Sc": 4, "Si": 17, "Y": 8}, "shows_crystalline_order": false, "formation_energy_ev_per_atom": -3.249, "r2scan_gap_ev": 4.305, "hse06_gap_ev": 5.36, "relaxation": {"converged": true, "steps": 6, "energy_change_ev": -0.117, "largest_force_left_ev_per_angstrom": 0.052}, "structure_from_the_learned_potential": {"cubic_cell_side_angstrom": 10.343, "positions_angstrom": {"O": [[3.892, 3.291, 5.076], [6.08, 7.363, 7.751], [7.096, 5.863, 1.556], [5.128, 0.892, 6.144], [5.345, 9.756, 8.395], [8.793, 9.272, 7.967], [9.745, 4.306, 3.651], [7.369, 10.131, 5.134], [8.808, 4.501, 9.032], [9.645, 5.991, 1.391], [7.498, 1.274, 7.347], [0.055, 0.488, 4.287], [5.528, 7.925, 0.11], [2.798, 4.824, 9.845], [0.486, 8.42, 2.759], [2.081, 1.645, 6.612], [5.277, 4.93, 9.484], [2.281, 7.568, 0.925], [6.051, 7.233, 3.585], [3.413, 0.065, 0.005], [1.036, 3.157, 8.526], [5.011, 9.537, 3.898], [5.268, 0.835, 1.788], [1.412, 5.894, 2.819], [0.577, 7.162, 8.768], [8.067, 8.272, 1.906], [9.104, 0.361, 1.883], [5.746, 4.534, 6.369], [8.843, 6.985, 7.384], [2.721, 10.246, 4.663], [0.063, 5.878, 5.644], [3.651, 7.648, 8.897], [8.552, 7.755, 4.867], [8.293, 7.122, 9.815], [2.926, 1.71, 2.202], [3.963, 8.166, 5.837], [6.783, 2.39, 4.97], [3.155, 5.397, 6.647], [0.526, 3.707, 1.447], [0.885, 0.572, 0.506], [4.163, 2.476, 10.194], [0.131, 3.263, 5.945], [9.98, 8.938, 10.118], [2.999, 7.877, 3.393], [10.088, 1.092, 7.307], [6.324, 4.583, 3.71], [8.14, 4.558, 5.724], [2.085, 9.612, 7.921], [0.542, 8.305, 6.04], [4.538, 5.709, 2.014], [4.035, 3.24, 7.833], [8.758, 0.91, 9.65]], "Sc": [[3.954, 6.383, 0.278], [1.101, 10.282, 5.931], [9.256, 9.331, 3.512], [1.867, 9.131, 9.873]], "Si": [[9.403, 7.906, 8.796], [9.618, 7.285, 5.968], [6.728, 1.032, 5.931], [4.077, 4.14, 6.403], [0.782, 2.416, 7.172], [3.925, 1.272, 0.966], [8.741, 0.544, 8.072], [8.273, 6.874, 1.109], [5.947, 5.85, 2.748], [1.732, 7.469, 2.47], [0.164, 4.973, 2.373], [6.71, 4.004, 5.143], [9.715, 4.481, 5.268], [5.218, 8.235, 8.841], [4.038, 3.888, 9.365], [9.676, 0.101, 0.393], [3.608, 8.908, 4.453]], "Y": [[2.328, 7.281, 7.149], [3.764, 0.818, 7.98], [0.401, 4.794, 9.681], [0.708, 1.633, 2.456], [5.972, 9.046, 1.972], [6.318, 8.235, 5.579], [4.314, 1.49, 4.045], [7.175, 5.445, 8.306]]}}, "structure_relaxed_by_dft": {"cubic_cell_side_angstrom": 10.343, "positions_angstrom": {"O": [[3.921, 3.274, 5.063], [6.078, 7.385, 7.741], [7.117, 5.872, 1.557], [5.141, 0.853, 6.132], [5.337, 9.769, 8.457], [8.816, 9.287, 7.971], [9.724, 4.33, 3.665], [7.389, 10.144, 5.113], [8.832, 4.444, 8.959], [9.656, 6.027, 1.407], [7.496, 1.266, 7.347], [0.051, 0.486, 4.279], [5.528, 7.899, 0.102], [2.807, 4.806, 9.837], [0.487, 8.419, 2.775], [2.056, 1.657, 6.577], [5.293, 4.883, 9.489], [2.281, 7.554, 0.943], [6.056, 7.234, 3.568], [3.385, 0.038, 0.001], [1.064, 3.154, 8.526], [5.01, 9.534, 3.889], [5.217, 0.826, 1.786], [1.399, 5.899, 2.856], [0.593, 7.182, 8.773], [8.057, 8.304, 1.888], [9.132, 0.387, 1.887], [5.747, 4.538, 6.376], [8.854, 6.999, 7.391], [2.729, 10.228, 4.675], [0.059, 5.894, 5.663], [3.645, 7.638, 8.896], [8.569, 7.778, 4.872], [8.304, 7.105, 9.818], [2.879, 1.689, 2.191], [3.991, 8.153, 5.84], [6.795, 2.394, 4.979], [3.149, 5.377, 6.639], [0.503, 3.739, 1.457], [0.875, 0.601, 0.487], [4.134, 2.445, 10.183], [0.112, 3.287, 5.963], [9.982, 8.949, 10.122], [2.999, 7.874, 3.405], [10.089, 1.103, 7.313], [6.332, 4.588, 3.714], [8.129, 4.571, 5.734], [2.112, 9.616, 7.909], [0.553, 8.318, 6.046], [4.561, 5.701, 1.998], [4.031, 3.224, 7.821], [8.762, 0.921, 9.66]], "Sc": [[3.931, 6.352, 0.268], [1.103, 10.299, 5.929], [9.268, 9.347, 3.508], [1.848, 9.118, 9.864]], "Si": [[9.41, 7.915, 8.8], [9.629, 7.308, 5.978], [6.734, 1.027, 5.929], [4.079, 4.127, 6.396], [0.774, 2.425, 7.179], [3.878, 1.249, 0.959], [8.748, 0.557, 8.083], [8.284, 6.894, 1.12], [5.965, 5.848, 2.734], [1.733, 7.466, 2.483], [0.149, 4.999, 2.39], [6.706, 4.007, 5.149], [9.7, 4.502, 5.283], [5.207, 8.237, 8.838], [4.041, 3.865, 9.357], [9.678, 0.105, 0.389], [3.625, 8.897, 4.464]], "Y": [[2.348, 7.283, 7.143], [3.765, 0.81, 8.009], [0.384, 4.793, 9.674], [0.684, 1.657, 2.441], [5.943, 9.036, 1.932], [6.339, 8.224, 5.58], [4.299, 1.452, 4.027], [7.18, 5.433, 8.33]]}}, "run_times": ["a learned potential's quench at 7 K/ps in LAMMPS, 4 melts to a run, 4 runs (397 atoms): 4,561 to 5,145 s each on 4 vCPUs (AMD EPYC).", "a learned potential's quench of 6 small cells in LAMMPS (81 atoms): 297 s on 4 vCPUs (AMD EPYC).", "r²SCAN relaxation, 6 runs (81 atoms): 24 to 119 s each on 16 vCPUs (AMD EPYC, Intel Xeon).", "r²SCAN single point, 6 runs (81 atoms): 6 to 13 s each on 16 vCPUs (AMD EPYC, Intel Xeon).", "HSE06 single point, 6 runs (81 atoms): 9 to 17 s each on 16 vCPUs (AMD EPYC)."]}